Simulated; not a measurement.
{"series": "Paramagnetic pairs with Ge on a site of La in hexagonal La₂O₃, at the charge -1", "what_changes": "its partner (a small v is a vacancy)", "about": "These values are gathered from the members' own records, and the series may have further members that aren't given here. A pair of members is compared in the methods that have both. The methods disagree on it if two put it in opposite orders, each by more than any stated margin, and it's otherwise too close to tell if one is within that margin. Signs are counted likewise. A percentage is null where the mean size is within the margin. Agreement between methods doesn't show that they're right.", "quantities": [{"quantity": "the principal hyperfine coupling of ¹³⁹La, for the shell and along the axis where it's largest in HSE06, in MHz", "methods_and_checks": ["These are calculated by DFT in VASP, in HSE06, a dielectric-dependent PBE0, r²SCAN and PBEsol, all at HSE06's static structure, with no spin–orbit coupling. Even in the hybrids, a small isotropic part can be off by tens of per cent or more for that reason, as each record's tests on radicals show. Each cell has one k-point. For the same spin density a coupling goes as 1/S. Against measured couplings, HSE06's median error in size was 7% for nuclei other than transition-metal guests' own, which passed our check, and 39% for those, which missed it: d³ and d⁵ ions were too small, and the d⁷ and d⁸ ions of Co, Ni and Cu too large."], "members": [{"member": "F_O, S = 1/2", "note": "on site 2 of O's 2 kinds (4 La at a mean 2.39 Å in the crystal); never the lowest charge", "HSE06": 19.6, "DD-PBE0": 20.0, "r²SCAN": 22.7, "PBEsol": 23.8}, {"member": "Ge_La, S = 1/2", "note": "never the lowest charge", "HSE06": 51.3, "DD-PBE0": 52.2, "r²SCAN": 55.8, "PBEsol": 60.7}, {"member": "Si_La, S = 1/2", "note": "never the lowest charge", "HSE06": 88.7, "DD-PBE0": 88.3, "r²SCAN": 94.9}, {"member": "v_La, S = 1/2", "note": "never the lowest charge", "HSE06": 57.4, "DD-PBE0": 54.9, "r²SCAN": 64.2, "PBEsol": 32.0}]}, {"quantity": "the principal hyperfine coupling of ¹⁷O, for the shell and along the axis where it's largest in HSE06, in MHz", "methods_and_checks": ["These are calculated by DFT in VASP, in HSE06, a dielectric-dependent PBE0, r²SCAN and PBEsol, all at HSE06's static structure, with no spin–orbit coupling. Even in the hybrids, a small isotropic part can be off by tens of per cent or more for that reason, as each record's tests on radicals show. Each cell has one k-point. For the same spin density a coupling goes as 1/S. Against measured couplings, HSE06's median error in size was 7% for nuclei other than transition-metal guests' own, which passed our check, and 39% for those, which missed it: d³ and d⁵ ions were too small, and the d⁷ and d⁸ ions of Co, Ni and Cu too large."], "members": [{"member": "F_O, S = 1/2", "note": "on site 2 of O's 2 kinds (4 La at a mean 2.39 Å in the crystal); never the lowest charge", "HSE06": -28.9, "DD-PBE0": -28.5, "r²SCAN": -35.1, "PBEsol": -22.4}, {"member": "Ge_La, S = 1/2", "note": "never the lowest charge", "HSE06": -87.4, "DD-PBE0": -87.2, "r²SCAN": -91.9, "PBEsol": -82.1}, {"member": "Si_La, S = 1/2", "note": "never the lowest charge", "HSE06": -19.8, "DD-PBE0": -19.5, "r²SCAN": -25.7, "PBEsol": -15.7}, {"member": "v_La, S = 1/2", "note": "never the lowest charge", "HSE06": -291.0, "DD-PBE0": -287.0, "r²SCAN": -319.0, "PBEsol": -205.0}], "agreement": {"margin": 1.0, "all methods": {"on_each_member's_sign": {"agree": 4, "disagree": 0}, "on_each_pair's_order": {"agree": 6, "disagree": 0}}, "DD-PBE0 against HSE06": {"on_each_member's_sign": {"agree": 4, "disagree": 0}, "on_each_pair's_order": {"agree": 6, "disagree": 0}, "mean_difference": 1.23, "mean_absolute_difference_as_percent_of_the_mean_size": 1.1, "mean_absolute_difference_in_changes_between_members_as_percent_of_their_mean_size": 1.3}, "r²SCAN against HSE06": {"on_each_member's_sign": {"agree": 4, "disagree": 0}, "on_each_pair's_order": {"agree": 6, "disagree": 0}, "mean_difference": -11.2, "mean_absolute_difference_as_percent_of_the_mean_size": 10.4, "mean_absolute_difference_in_changes_between_members_as_percent_of_their_mean_size": 8.1}, "PBEsol against HSE06": {"on_each_member's_sign": {"agree": 4, "disagree": 0}, "on_each_pair's_order": {"agree": 6, "disagree": 0}, "mean_difference": 25.5, "mean_absolute_difference_as_percent_of_the_mean_size": 23.9, "mean_absolute_difference_in_changes_between_members_as_percent_of_their_mean_size": 28.3}}}]}